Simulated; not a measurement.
{"series": "Selective deposition: MoOCl₄ [tetrachlorooxomolybdenum] on a layer of each inhibitor on amorphous Al₂O₃ with 7.2 OH per nm²", "what_changes": "the inhibitor", "about": "These values are gathered from the members' own records, and the series may have further members that aren't given here. A pair of members is compared in the methods that have both. The methods disagree on it if two put it in opposite orders, each by more than any stated margin, and it's otherwise too close to tell if one is within that margin. Signs are counted likewise. A percentage is null where the mean size is within the margin. Agreement between methods doesn't show that they're right.", "quantities": [{"quantity": "the whole precursor's adsorption energy on the full layer, in eV", "methods_and_checks": ["Plane-wave PAW DFT on slabs in the DFT code. Learned potentials proposed the structures, r²SCAN+rVV10 converged them, and any other method is a single point on those. Energies have no zero-point terms. Each member has the fastest of its searched reactions, by transition-state theory at 250 °C and 10 Pa, so the sort can change along the series. A product can fall back until its by-product leaves, or until a further step uses it up, which is assumed to take a second. An H atom that splits off an arriving molecule on a metal is assumed not to return. The layer is one packing in a small periodic cell, on an ideal slab, and a missing molecule repeats in every cell. A real layer has a range of gaps, and boundaries and dirt, and can spread aside to make room. A co-reactant can also change it, as by hydrolysing a silane's remaining ligands. So these numbers don't say whether a real film grows. No barrier in a layer has been checked against a measurement. Forty cases on layers were searched again, from another seed and with twice the effort. In r²SCAN+rVV10, 76 bound states moved by 0.06 eV on average (5% of the binding), and three were lower by 0.2 to 0.9 eV. 126 reactions' tops moved by 0.15 eV (13% of their mean distance from the gas's level): 12 were lower by 0.2 to 1.3 eV, and 14 higher by 0.2 to 1.0. So the fastest rate at 250 °C moved over a hundredfold on 17 of 75 faces. Both searches share their potentials and their rules for sites, and can miss the same path. These are calculated steps on ideal slabs, and no forecast of whether or where a film grows, even where the methods agree. A rule that we built on such steps called 22 of 50 published cases of selective deposition rightly (44%), where always saying “no selectivity” gets 25."], "members": [{"member": "BuPO₃H₂ [butylphosphonic acid]", "r²SCAN+rVV10": -0.48, "rev-vdW-DF2": -0.44, "optB88-vdW": -0.68, "HSE06-D3(BJ)": -0.58}, {"member": "EtOH [ethanol]", "r²SCAN+rVV10": -0.52, "rev-vdW-DF2": -0.49, "optB88-vdW": -0.73, "HSE06-D3(BJ)": -0.52}, {"member": "Hacac [acetylacetone (enol)]", "note": "It's held by a transfer of charge, with no bond, and so this depends on its coverage.", "r²SCAN+rVV10": -0.93, "rev-vdW-DF2": -0.78, "optB88-vdW": -1.06, "HSE06-D3(BJ)": -1.02}, {"member": "SiMe₂(NMe₂)₂ [bis(dimethylamino)dimethylsilane]", "r²SCAN+rVV10": -0.74, "rev-vdW-DF2": -0.67, "optB88-vdW": -0.91, "HSE06-D3(BJ)": -0.72}, {"member": "SiMe₃(NMe₂) [(dimethylamino)trimethylsilane]", "r²SCAN+rVV10": -0.72, "rev-vdW-DF2": -0.62, "optB88-vdW": -0.92, "HSE06-D3(BJ)": -0.87}, {"member": "aniline", "note": "It's held by a transfer of charge, with no bond, and so this depends on its coverage.", "r²SCAN+rVV10": -0.77, "rev-vdW-DF2": -0.67, "optB88-vdW": -0.89, "HSE06-D3(BJ)": -0.74}]}, {"quantity": "the energy of the fastest reaction's top on the full layer, from the reactants, in eV"}, {"quantity": "the whole precursor's adsorption energy on the layer with one molecule missing, in eV", "methods_and_checks": ["Plane-wave PAW DFT on slabs in the DFT code. Learned potentials proposed the structures, r²SCAN+rVV10 converged them, and any other method is a single point on those. Energies have no zero-point terms. Each member has the fastest of its searched reactions, by transition-state theory at 250 °C and 10 Pa, so the sort can change along the series. A product can fall back until its by-product leaves, or until a further step uses it up, which is assumed to take a second. An H atom that splits off an arriving molecule on a metal is assumed not to return. The layer is one packing in a small periodic cell, on an ideal slab, and a missing molecule repeats in every cell. A real layer has a range of gaps, and boundaries and dirt, and can spread aside to make room. A co-reactant can also change it, as by hydrolysing a silane's remaining ligands. So these numbers don't say whether a real film grows. No barrier in a layer has been checked against a measurement. Forty cases on layers were searched again, from another seed and with twice the effort. In r²SCAN+rVV10, 76 bound states moved by 0.06 eV on average (5% of the binding), and three were lower by 0.2 to 0.9 eV. 126 reactions' tops moved by 0.15 eV (13% of their mean distance from the gas's level): 12 were lower by 0.2 to 1.3 eV, and 14 higher by 0.2 to 1.0. So the fastest rate at 250 °C moved over a hundredfold on 17 of 75 faces. Both searches share their potentials and their rules for sites, and can miss the same path. These are calculated steps on ideal slabs, and no forecast of whether or where a film grows, even where the methods agree. A rule that we built on such steps called 22 of 50 published cases of selective deposition rightly (44%), where always saying “no selectivity” gets 25."], "members": [{"member": "BuPO₃H₂ [butylphosphonic acid]", "r²SCAN+rVV10": -0.63, "rev-vdW-DF2": -0.54, "optB88-vdW": -0.8, "HSE06-D3(BJ)": -0.69}, {"member": "EtOH [ethanol]", "r²SCAN+rVV10": -0.87, "rev-vdW-DF2": -0.78, "optB88-vdW": -1.07, "HSE06-D3(BJ)": -0.79}, {"member": "Hacac [acetylacetone (enol)]", "note": "The full layer's own pose binds less well without the missing molecule.", "r²SCAN+rVV10": -0.76, "rev-vdW-DF2": -0.66, "optB88-vdW": -0.93, "HSE06-D3(BJ)": -0.71}, {"member": "SiMe₂(NMe₂)₂ [bis(dimethylamino)dimethylsilane]", "r²SCAN+rVV10": -1.06, "rev-vdW-DF2": -0.76, "optB88-vdW": -1.03, "HSE06-D3(BJ)": -1.31}, {"member": "SiMe₃(NMe₂) [(dimethylamino)trimethylsilane]", "r²SCAN+rVV10": -0.83, "rev-vdW-DF2": -0.74, "optB88-vdW": -1.02, "HSE06-D3(BJ)": -1.01}, {"member": "aniline", "r²SCAN+rVV10": -1.25, "rev-vdW-DF2": -0.92, "optB88-vdW": -1.27, "HSE06-D3(BJ)": -1.44}]}, {"quantity": "the energy of the fastest reaction's top on the layer with one molecule missing, from the reactants, in eV"}]}